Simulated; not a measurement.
{"subject": "Segregation of Re to the Σ3 (112)[1-10] symmetric tilt boundary of Mo (bcc)", "series": ["Guests at the Σ3 (112)[1-10] symmetric tilt boundary of Mo (bcc), in which the guest changes", "Re at the grain boundaries of Mo (bcc), in which the boundary changes", "Re at the Σ3 (112)[1-10] symmetric tilt boundary of bcc metals, in which the host changes"], "method": "Plane-wave PAW r²SCAN, at a cutoff of 450 eV, with no spin–orbit coupling, zero-point energy or entropy. The periodic cell has 120 sites and one guest for every 0.73 nm² of the boundary, 8.9 Å from its images. Its size is fixed, and its second boundary, whose atoms are held, is 12.9 Å away. The learned potential PET-MAD proposed forms at the boundary from 18 starts. r²SCAN relaxed 3 of those forms, mostly the likeliest to be lowest. The perfect crystal, in a cell of 128 sites, was searched likewise. The starts had the guest both on sites and in holes, and an atom that it replaces goes to the perfect crystal. A guest beside a vacancy wasn't tried, and a large one may lie lower there. Relaxations ran to 0.015 eV/Å, looser than the program's default, on 6 k-points with a Gaussian smearing of 0.25 eV. Each energy is a single point on 30 k-points, at a smearing of 0.15 eV, with a search for lower electronic states, extrapolated to no smearing. In those the program solves a few k-points and interpolates to the rest, which isn't its default, and the search's trials take a coarser mesh. The other cells' meshes are about as dense. The other methods are such single points on r²SCAN's lowest structures, scaled to their own volume of Mo: PBEsol (330 eV, lengths × 0.9932) and RPBE (330 eV, lengths × 1.008). Neighbours are an element's atoms up to 1.25 times as far as its nearest. A segregation energy is a form's energy less that of the guest's lowest form in the perfect crystal, so a negative one means that the boundary binds it. Whether the guest would dissolve or precipitate isn't tested.", "known_errors": "In our tests on 14 cases in metals, twice the area moved the lowest segregation energy by 0.04 eV on average (6% of the mean size, and at most 0.20 eV), and the change in the work of separation by 0.05 eV on average (5% of the mean size, and at most 0.39 eV). Harder searches on other potentials found a form over 0.05 eV lower, in the bulk or at the boundary, in none of 40 random cases, and on the faces in 1 of 40.", "lab_check": "This sort missed its lab check, of segregation energies in metals. Differences between guests' enthalpies in one metal were off by 0.43 eV, or 139% of their measured size. The median of three of our higher-energy boundaries stood for a polycrystal. Ours is the lowest site's energy at 0 K, while a measurement is made hot, and averages over many sites.", "clean_boundary": {"method": "r²SCAN", "crystal": "bcc", "sigma": 3, "disorientation_deg": 60.0, "energy_J_m2": 0.627, "excess_volume_A": 0.07, "work_of_separation_J_m2": 5.64, "roomiest_hole_radius_A": 1.95, "roomiest_hole_radius_in_the_bulk_A": 1.76, "repeat_in_coincidence_cells": 1, "found_by": "A search of 3,682 trials on interatomic potentials, ranked by the learned PET-MAD, varied the grains' slide, the boundary's number of atoms and its repeat, at the crystal's composition. r²SCAN relaxed the lowest candidates, and this is the lowest of those that ended soundly, or the simplest that ties with it."}, "in_the_perfect_crystal": [{"form": "in place of Mo", "r²SCAN": {"site_without_the_guest": {"neighbours": "14 Mo at a mean 2.91 Å", "Voronoi_volume_A3": 15.6}, "guest_to_neighbours_A": {"Mo": [2.72, 2.72, 2.72, 2.73, 2.73, 2.73, 2.73, 2.73, 3.14, 3.14, 3.14, 3.14, 3.14, 3.14]}, "guest_Voronoi_volume_A3": 15.6, "largest_move_of_the_host_A": 0.01, "guest_Bader_charge_e": -0.83}}], "at_the_boundary": [{"form": "in place of Mo, 1.4 Å from the plane", "such_places_per_nm2": 16.45, "r²SCAN": {"site_without_the_guest": {"neighbours": "13 Mo at a mean 2.89 Å", "Voronoi_volume_A3": 15.9}, "guest_to_neighbours_A": {"Mo": [2.68, 2.7, 2.7, 2.7, 2.72, 2.72, 2.77, 2.77, 3.11, 3.13, 3.13, 3.16, 3.16]}, "guest_Voronoi_volume_A3": 15.7, "largest_move_of_the_host_A": 0.04, "guest_Bader_charge_e": -0.81, "segregation_energy_eV": -0.15}}, {"form": "in place of Mo, on the plane (the roomiest site)", "such_places_per_nm2": 8.22, "r²SCAN": {"site_without_the_guest": {"neighbours": "14 Mo at a mean 2.94 Å", "Voronoi_volume_A3": 16.2}, "guest_to_neighbours_A": {"Mo": [2.72, 2.73, 2.75, 2.75, 2.75, 2.76, 2.76, 2.76, 3.16, 3.16, 3.16, 3.16, 3.18, 3.19]}, "guest_Voronoi_volume_A3": 16.0, "largest_move_of_the_host_A": 0.02, "guest_Bader_charge_e": -0.8, "segregation_energy_eV": -0.14}}, {"form": "in place of Mo, 2.6 Å from the plane (the tightest site)", "such_places_per_nm2": 16.45, "r²SCAN": {"site_without_the_guest": {"neighbours": "14 Mo at a mean 2.91 Å", "Voronoi_volume_A3": 15.6}, "guest_to_neighbours_A": {"Mo": [2.7, 2.71, 2.72, 2.72, 2.73, 2.73, 2.73, 2.75, 3.13, 3.13, 3.13, 3.14, 3.14, 3.18]}, "guest_Voronoi_volume_A3": 15.5, "largest_move_of_the_host_A": 0.02, "guest_Bader_charge_e": -0.81, "segregation_energy_eV": -0.08}}], "lowest_form": {"segregation_energy_eV": {"r²SCAN": -0.15, "PBEsol": -0.15, "RPBE": -0.15}, "agreement": "The methods agree on the sign. In r²SCAN, PBEsol and RPBE the boundary binds the guest. They span 0.00 eV, or 0% of the largest."}, "cohesion": {"method": "The cell is parted at the weakest cut that was found for the clean boundary (others may be as weak) by 13 Å of vacuum, with a dipole correction, and relaxed. The change in the work of separation is the guest's energy on the faces less that in its lowest form at the boundary (Rice and Wang's measure), so a positive one strengthens it and a negative one embrittles it. This is ideal brittle parting, with no plasticity, and it matters only as far as the guest gathers there. r²SCAN relaxed 3 of the potential's forms on the faces.", "lab_check": "This sort passed its lab check, of the sign of a guest's effect on cohesion in metals. Most of those measurements are loose, and the size of the change is unchecked.", "with_the_guest_in_its_lowest_form_on_or_just_under_either_face": {"form": "in place of Mo, 1.1 Å beneath the outermost plane of a face, though open to the vacuum", "r²SCAN": {"site_without_the_guest": {"neighbours": "12 Mo at a mean 2.87 Å"}, "guest_to_neighbours_A": {"Mo": [2.6, 2.61, 2.68, 2.72, 2.73, 2.76, 2.76, 3.05, 3.06, 3.09, 3.09, 3.16]}, "largest_move_of_the_host_A": 0.05, "guest_Bader_charge_e": -0.67, "change_in_work_function_eV": 0.01, "segregation_energy_eV": -0.07}, "change_in_work_of_separation_eV_per_guest": {"r²SCAN": 0.08, "PBEsol": 0.1, "RPBE": 0.08}, "at_this_coverage": {"r²SCAN": {"J_m2": 0.02, "percent_of_the_clean_work": 0.3}}, "agreement": "The methods agree on the sign. In r²SCAN, PBEsol and RPBE it raises the work of separation of the boundary. They span 0.02 eV, or 20% of the largest."}, "with_the_guest_left_where_that_cut_finds_it": "the same form"}, "structure": {"about": "The lowest form at the boundary, relaxed in r²SCAN, in Å, from the guest outwards. The boundary is normal to z.", "cell": [[8.912, 0.0, 0.0], [4.456, 8.186, 0.0], [0.0, 0.0, 25.87]], "atoms": "Re 0.00 0.00 0.00; Mo 0.00 -0.91 -2.52; Mo -2.22 0.90 -1.23; Mo 0.00 -0.03 2.70; Mo 2.23 0.90 -1.23; Mo 0.00 2.72 0.03; Mo 0.00 -2.72 0.02; Mo 2.21 -0.94 1.38; Mo -2.22 -0.94 1.38; Mo 0.00 1.82 -2.52; Mo -2.22 -1.83 -1.23; Mo 2.22 -1.83 -1.23; Mo 2.21 1.78 1.37; Mo -2.22 1.78 1.37; Mo 0.00 2.72 2.74; Mo 0.00 -2.76 2.74; Mo -2.22 0.00 -3.80; Mo 2.23 0.00 -3.80; Mo 0.00 -3.64 -2.52; Mo -2.23 3.63 -1.23; Mo 2.23 3.63 -1.23; Mo -4.46 0.00 0.02; Mo 2.23 -3.67 1.38; Mo -2.23 -3.67 1.38; Mo -2.22 0.88 3.98; Mo 2.22 0.88 3.98; Mo 2.23 -1.85 3.98; Mo -2.23 -1.85 3.98; Mo 0.00 0.90 -5.09; Mo -2.22 2.72 -3.80; Mo 2.23 2.72 -3.80; Mo -2.22 -2.73 -3.80; Mo 2.23 -2.73 -3.80; Mo -4.45 -0.91 -2.52; Mo 4.46 2.72 0.02; Mo -4.46 -2.72 0.02; Mo -4.46 -0.02 2.72; Mo 0.00 -0.93 5.27; Mo 0.00 -1.83 -5.09; Mo 4.46 1.82 -2.52; Mo 0.00 1.80 5.27; Mo 2.23 3.61 3.99; Mo -2.23 3.61 3.99; Mo 4.46 2.70 2.73; Mo -4.46 -2.75 2.73; Mo 0.00 3.63 -5.09; Mo -4.45 -3.64 -2.51; Mo 0.00 -3.66 5.27; Mo -2.22 -0.92 -6.38; Mo 2.23 -0.92 -6.38; Mo 4.46 0.90 -5.09; Mo -2.22 -0.02 6.55; Mo 2.23 -0.02 6.55; Mo -4.45 -0.92 5.27; Mo -2.22 1.81 -6.38; Mo 2.23 1.81 -6.38; Mo -4.45 -1.83 -5.09; Mo 4.46 1.80 5.27; Mo -2.22 2.71 6.55; Mo 2.23 2.71 6.55; Mo -2.23 -2.75 6.55; Mo 2.23 -2.75 6.55; Mo 0.01 -0.02 -7.66; Mo 4.46 3.63 -5.09; Mo -2.22 -3.65 -6.38; Mo 2.23 -3.65 -6.38; Mo -4.45 -3.65 5.27; Mo 0.00 0.89 7.84; Mo 0.00 -1.84 7.84; Mo 0.01 2.71 -7.66; Mo 0.01 -2.75 -7.66; Mo 0.00 3.62 7.84; Mo -4.45 -0.02 -7.66; Mo 4.46 0.89 7.84; Mo -4.45 -1.84 7.84; Mo -2.22 0.90 -8.95; Mo 2.23 0.90 -8.95; Mo 4.46 2.71 -7.66; Mo -4.45 -2.75 -7.66; Mo -2.22 -1.83 -8.95; Mo 2.23 -1.83 -8.95; Mo -2.22 -0.93 9.13; Mo 2.23 -0.93 9.13; Mo -2.22 1.80 9.13; Mo 2.23 1.80 9.13; Mo 4.46 3.62 7.84; Mo -2.22 3.63 -8.95; Mo 2.23 3.63 -8.95; Mo -2.22 -3.66 9.13; Mo 2.23 -3.66 9.13; Mo 0.01 -0.93 -10.20; Mo 0.01 1.80 -10.20; Mo 0.00 -0.03 10.41; Mo 0.00 2.70 10.41; Mo 0.00 -2.75 10.41; Mo 0.01 -3.66 -10.20; Mo -4.45 -0.93 -10.20; Mo 4.46 1.80 -10.20; Mo -4.45 -0.03 10.41; Mo 4.46 2.70 10.41; Mo -4.45 -2.76 10.41; Mo -4.45 -3.66 -10.20; Mo -2.22 0.00 -11.56; Mo 2.24 0.00 -11.56; Mo -2.22 0.90 11.70; Mo 2.23 0.90 11.70; Mo -2.22 -1.83 11.70; Mo 2.23 -1.83 11.70; Mo -2.22 2.73 -11.56; Mo -2.22 -2.73 -11.56; Mo 2.24 2.73 -11.56; Mo 2.24 -2.73 -11.56; Mo -2.22 3.63 11.70; Mo 2.23 3.63 11.70; Mo 0.01 -0.93 -12.92; Mo 0.01 1.80 -12.92; Mo 0.01 -3.66 -12.92; Mo -4.45 -0.93 -12.92; Mo 4.46 1.80 -12.92; Mo -4.45 -3.66 -12.92"}, "run_times": ["relaxations with the learned potential PET-MAD, which propose the guest's sites, 3 runs (120 to 128 atoms): 66 to 159 s each on 16 vCPUs (AMD EPYC).", "r²SCAN relaxation, 10 runs (120 to 129 atoms): 177 to 839 s each on 8 vCPUs (AMD EPYC, Intel Xeon).", "r²SCAN single point, with a search for lower electronic states, in the DFT code, 2 runs (120 to 128 atoms): 340 to 486 s each on 16 vCPUs (AMD EPYC).", "r²SCAN single point, with a search for lower electronic states, in the DFT code, 7 runs (120 to 128 atoms): 39 to 69 s each on one H200.", "PBEsol stresses of the perfect crystal, for its lattice, in the DFT code (1 atoms): 5 s on 16 vCPUs (AMD EPYC).", "PBEsol single point, with a search for lower electronic states, in the DFT code (128 atoms): 28 s on one H100.", "PBEsol single point, with a search for lower electronic states, in the DFT code, 4 runs (120 to 128 atoms): 20 to 25 s each on one H200.", "RPBE stresses of the perfect crystal, for its lattice, in the DFT code (1 atoms): 4 s on 16 vCPUs (AMD EPYC).", "RPBE single point, with a search for lower electronic states, in the DFT code, 4 runs (120 to 128 atoms): 21 to 36 s each on one H200.", "RPBE single point, with a search for lower electronic states, in the DFT code (128 atoms): 17 s on one H100.", "PBEsol single point, with a search for lower electronic states, in the DFT code (120 atoms): 491 s on 16 vCPUs (AMD EPYC).", "RPBE single point, with a search for lower electronic states, in the DFT code (120 atoms): 397 s on 16 vCPUs (AMD EPYC).", "r²SCAN relaxation, in which at least one calculation stopped for want of memory, 4 runs: 344 to 1,190 s each on 8 vCPUs (AMD EPYC, Intel Xeon).", "r²SCAN relaxation, 4 runs (120 atoms): 177 to 468 s each on 16 vCPUs (AMD EPYC, Intel Xeon)."]}